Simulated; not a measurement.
{"formula": "BaS2O7", "space_group": "P-1", "property": "effective masses", "method": {"name": "r²SCAN without spin–orbit coupling or phonons, as the bare bands' conductivity masses, averaged over each edge's carriers at 300 K", "program": "The DFT code and BoltzTraP2 26.3.1"}, "notes": ["A carrier's mass is the harmonic mean over directions.", "The distance to the next band is the least at one k-point, among the states within 0.1 eV of the edge.", "Values are capped at 50 mₑ. A heavier mass is only rough, and the interpolation's noise can make it far too light.", "The remaining notes are on the crystal's structure and ground state.", "The gap in r²SCAN is typically 20 to 30% too narrow, by our tests."], "caution": "Some of these results are doubtful; see the notes after them.", "structure": {"cell": {"a": 5.203, "b": 8.054, "c": 10.243, "alpha": 99.61, "beta": 103.27, "gamma": 109.13}, "sites": [["Ba", "1a", 0, 0, 0], ["Ba", "1h", 0.5, 0.5, 0.5], ["S", "2i", -0.0052, 0.6928, 0.2774], ["S", "2i", 0.1706, 0.6927, 0.78], ["O", "2i", 0.0023, 0.8016, 0.1785], ["O", "2i", 0.1915, 0.2948, 0.6405], ["O", "2i", -0.1071, 0.7045, 0.774], ["O", "2i", 0.1731, 0.5176, 0.8347], ["O", "2i", 0.268, 0.6965, 0.3518], ["O", "2i", 0.2124, 0.6653, 0.6444], ["O", "2i", 0.3996, 0.8409, 0.8898]], "relaxed_in": "r²SCAN", "starting_structure": "a guess, made by putting other elements into another crystal's structure, and relaxing or resizing it with learned potentials"}, "values": {"electron_mass_mₑ": 0.67, "electron_masses_by_direction_mₑ": {"at 4° from the normal to the ac plane": 0.54, "at 31° from the normal to the ab plane": 0.72, "at 29° from a": 0.8}, "electron_density_of_states_mass_mₑ": 0.66, "effective_density_of_conduction_states_at_300_K_per_cm3": 1.4e+19, "conduction_bottom_at": "Γ", "distance_to_the_next_conduction_band_eV": 0.68, "hole_mass_mₑ": 4.3, "hole_masses_by_direction_mₑ": {"along a": 1.5, "at 34° from c": 33, "at 31° from the normal to the ac plane": "over 50"}, "hole_density_of_states_mass_mₑ": 8.3, "effective_density_of_valence_states_at_300_K_per_cm3": 6e+20, "valence_top_at": "Γ", "distance_to_the_next_valence_band_eV": 0.04}, "ground_state": {"method": "r²SCAN", "program": "dft", "energy_above_hull_meV_per_atom": 14, "magnetic_order": "none"}, "notes_on_the_results": {"notes": ["Holes, whose edge lies at Γ: 1.51 mₑ along a, 33.1 at 34° from c and 12000 at 31° from the normal to the ac plane, with a harmonic mean of 4.32. Their density-of-states mass, with all bands and valleys, is 8.26 mₑ. At the edge's own wavevector, the next band lies 0.08 eV lower. Among the states within 0.1 eV of the edge, that vertical distance falls to about 0.04 eV.", "The remaining notes are on the crystal's structure and ground state.", "The crystal's relaxation moved far from the starting structure."], "on_the_method": {"known_error": "We have no test on bands as narrow as its holes', whose masses depend strongly on the functional, and whose real carriers often hop as small polarons, while in our tests the electrons' masses of 12 semiconductors were 8% off HSE06's."}}, "run_times": {"this_property": ["r²SCAN single point with band energies, 5 runs (20 atoms, 30 k-points): from 15 s (bands at 71 k-points) to 50 s (bands at 320 k-points) on 16 vCPUs (AMD EPYC), summing to 3.3 min.", "r²SCAN single point with band energies (20 atoms, 30 k-points, bands at 1 k-point): 23 s on 4 vCPUs (AMD EPYC).", "BoltzTraP2, band interpolation and Boltzmann transport (20 atoms, 3 bands, 586 irreducible k-points): 5 s on 4 vCPUs (AMD EPYC).", "Together these used 54 vCPU-minutes."]}}